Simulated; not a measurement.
{"formula": "La3(TeO6)(BO3)", "space_group": "P6_3", "property": "dielectric response", "method": {"name": "r²SCAN perturbation theory, at 0 K", "program": "dft", "known_error": "In our tests against measurements, in r²SCAN, electronic permittivities of main-group and closed-shell compounds were typically 4% too high (65 crystals), and static ones under 20 were 4% off (85, mostly measured at room temperature)."}, "notes": ["The indices and the reflectance, at normal incidence, hold well below the gap and above the vibrations, and the polarisability is by Clausius and Mossotti's relation. A single permittivity is a mean over directions, and the single index and the reflectance follow from the mean electronic permittivity. The principal indices are listed lowest first, and the birefringence is their spread.", "Tensors have x along a and y in the plane of a and b, and a Born tensor is that of the atom at its site's listed position, with a row for each direction of the field. An element's sites are numbered in the structure's order.", "The listed frequencies are harmonic, at Γ and transverse, with each degenerate set given once. Stability away from Γ wasn't calculated.", "The static permittivity is for a cell that keeps its shape, so it leaves out any part from a piezoelectric strain.", "The values leave out spin–orbit coupling.", "The remaining notes are on the crystal's structure and ground state.", "The gap in r²SCAN is typically 20 to 30% too narrow, by our tests."], "structure": {"cell": {"a": 8.929, "c": 5.685}, "sites": [["La", "6c", 0.0729, 0.3523, 0], ["B", "2a", 0, 0, 0.334], ["Te", "2b", "1/3", "2/3", 0.4588], ["O", "6c", 0.0393, 0.1697, 0.3414], ["O", "6c", 0.1365, 0.605, 0.25], ["O", "6c", 0.2236, 0.7579, 0.6541]], "relaxed_in": "r²SCAN", "starting_structure": "a guess, made by putting other elements into another crystal's structure, and relaxing or resizing it with learned potentials"}, "values": {"static_permittivity": 13.7, "electronic_permittivity": 3.8, "ionic_permittivity": 9.88, "refractive_index": 1.95, "principal_refractive_indices": [1.941, 1.952, 1.952], "birefringence": 0.011, "reflectance_below_the_gap": 0.103, "electronic_polarisability_Å3_per_formula_unit": 22.6, "static_permittivity_tensor": [[13.7, 0, 0], [0, 13.7, 0], [0, 0, 13.7]], "electronic_permittivity_tensor": [[3.81, 0, 0], [0, 3.81, 0], [0, 0, 3.77]], "born_charges_e": [{"site": "La", "mean": 4.15, "tensor": [[3.98, 0.13, -0.1], [0.12, 4.18, -0.17], [-0.31, 0.22, 4.28]]}, {"site": "B", "mean": 2.08, "tensor": [[2.74, -0.07, 0], [0.07, 2.74, 0], [0, 0, 0.76]]}, {"site": "Te", "mean": 5.12, "tensor": [[5.1, 0.02, 0], [-0.02, 5.1, 0], [0, 0, 5.16]]}, {"site": "O1", "mean": -2.09, "tensor": [[-2.09, 0.2, -0.21], [0.07, -2.55, 0.38], [-0.18, 0.27, -1.62]]}, {"site": "O2", "mean": -2.22, "tensor": [[-2.32, 0.01, -0.02], [0.06, -2.12, -0.51], [-0.06, -0.51, -2.21]]}, {"site": "O3", "mean": -2.25, "tensor": [[-2.45, 0.13, 0.39], [0.18, -1.86, -0.91], [0.25, -0.77, -2.42]]}], "infrared_active_frequencies_cm-1": [92, 104, 124, 142, 154, 161, 193, 197, 220, 227, 244, 257, 271, 310, 384, 396, 470, 481, 550, 594, 600, 663, 686, 719, 936, 1302], "permittivity_that_each_adds": [0.02, 0.12, 0.18, 0.5, 1.89, 1.31, 0.04, 1.54, 0.12, 0.0, 0.26, 0.24, 1.21, 0.02, 0.77, 0.71, 0.01, 0.33, 0.02, 0.13, 0.04, 0.21, 0.05, 0.04, 0.0, 0.12], "other_optical_frequencies_cm-1": [79, 93, 104, 118, 136, 137, 161, 189, 199, 225, 237, 241, 267, 297, 313, 326, 407, 407, 472, 522, 548, 594, 600, 660, 718, 773, 927, 1253], "highest_polar_longitudinal_frequency_cm-1": 1336}, "ground_state": {"method": "r²SCAN", "program": "dft", "energy_above_hull_meV_per_atom": 0, "magnetic_order": "none"}, "notes_on_the_results": {"notes": ["Of the 9.88 that the ions add to the mean permittivity, 1.89 comes from the vibration at 154 cm⁻¹ (kinetic energy 42% La, 40% O and 18% Te), 1.54 from that at 197 cm⁻¹ (69% O and 17% La) and 1.31 from that at 161 cm⁻¹ (51% La and 42% O). The lowest vibration that adds 0.1 or more is at 104 cm⁻¹ (68% La and 27% O), and adds 0.12. The polar vibrations' mean frequency, weighted by what each adds and taken over inverse squares, is 196 cm⁻¹.", "The lowest optical vibration's kinetic energy is 62% O, 26% Te and 12% La, and the highest one's 75% B and 25% O."]}, "run_times": {"this_property": ["r²SCAN DFPT Γ-point phonons, permittivity and Born charges with their ground state (28 atoms, 36 k-points, further k-points of its own for the field's response): 86 s on 16 vCPUs (AMD EPYC)."]}}